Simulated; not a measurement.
{"material": "Cmce BaSiN₂(010) on Fd-3m La₂Zr₂O₇(110)", "family": "junctions of semiconductors and insulators", "design": {"substrate": "La2Zr2O7", "film": "BaSiN2", "fit": 1}, "method": "One abrupt interface between two stoichiometric slabs in vacuum, at 0 K, with the film strained to the substrate. Indices are on the axes of each space group's standard setting. Each crystal was relaxed beforehand in r²SCAN+rVV10 in VASP. The learned potential PET-MAD ranked its faces and endings, and with D3 chose the arrangement, and but for magnetic metals and some other magnets set the film's thinning and inner displacements and each slab's far face, which DFT holds as they are. r²SCAN+rVV10 in our DFT code (PAW, 480 eV, dipole correction) relaxed up to 6 Å on each side of the interface, and the same atoms of each slab alone, for up to three pairs of endings. The values are those of the pair with the highest work of separation less the cost of its two cuts, which is the potential's less what the bare slabs gain in DFT. Band edges are those of the unstrained bulk crystals in HSE06, plus any spin–orbit shift from r²SCAN in VASP, lined up by the atoms' potentials in each slab's middle, and followed to the interface along any field there.", "check_against_measurements": {"summary": "The valence offsets were compared with published measurements on 103 pairs, whatever face was measured, and the conduction offsets on 40, many of them derived from measured gaps. They were 0.91 and 0.93 eV off (root mean square). Half of the valence offsets were within 0.38 eV, but 19 missed by over 1 eV, and the worst by 3.9 eV. Sorted afterwards, those with a face that is said to be made neutral by a partly filled plane, or with a warning of a field, did no better than predicting no change, and those with a gap of over 6 eV were about 1.2 eV off. The work and the dipole are unchecked. About a fifth of the library was added after this comparison: most of its magnets, ordered alloys and semimetals, every crystal of over 24 atoms, and those with Pr, Nd or a noble gas.", "properties": {"valence offset": {"bar": "missed, with a mean error in a change of 0.92 eV, against a bar of 0.35 and 1.76 for predicting no change", "least_change_taken_as_resolved": "0.95 eV"}, "conduction offset": {"bar": "missed, with a mean error in a change of 0.70 eV, against a bar of 0.35 and 1.42 for predicting no change", "least_change_taken_as_resolved": "0.95 eV"}}}, "known_limit": "Our DFT code often warns that a k-mesh, which is shifted off Γ, lacks the crystal's symmetry. For 107 bulk crystals with that warning, the HSE06 gaps were within 0.1 eV of VASP's. Its effect on the slabs is untested.", "warnings": ["Nothing tests how far the two crystals would react in time, or whether this interface could be grown. Other faces, endings or oxygen contents can give very different values."], "caution": "Some of these results are doubtful; see the notes after them.", "substrate": {"formula": "La2Zr2O7", "space_group": "Fd-3m", "lattice_lengths_A": [10.784, 10.784, 10.784], "face": "(110)", "cells_in_the_ending": 1, "outer_planes_before_relaxing": "O₂, LaZr at 0.3 Å, O₂ at 0.7 Å, La₂Zr₂O₆ at 2.2 Å (the cut goes through a plane of O₄, and leaves it partly filled, with O₂)", "on_the_relaxed_bare_face": "each element's outermost atom lies at a depth of 0.0 Å for O, 0.2 Å for La and 0.3 Å for Zr", "hse06_gap_eV": 5.55, "r2scan_rvv10_gap_without_spin_orbit_coupling_eV": 4.49, "spin_orbit_coupling_included": true, "bare_ionisation_energy_eV": 6.64, "bare_electron_affinity_eV": 1.1}, "film": {"formula": "BaSiN2", "space_group": "Cmce", "lattice_lengths_A": [5.599, 11.371, 7.574], "face": "(010)", "cells_in_the_ending": 1, "outer_planes_before_relaxing": "Ba₂, N₄ at 0.7 Å, Si₂ at 1.3 Å, Si₂ at 2.4 Å", "on_the_relaxed_bare_face": "each element's outermost atom lies at a depth of 0.0 Å for Ba, 0.7 Å for N and 1.3 Å for Si", "note": "The lattice lengths are the unstrained crystal's, and the bare levels the strained film's.", "hse06_gap_eV": 4.14, "r2scan_rvv10_gap_without_spin_orbit_coupling_eV": 3.4, "spin_orbit_coupling_included": true, "bare_ionisation_energy_eV": 1.91, "bare_electron_affinity_eV": -2.22}, "fit": "2 cells of BaSiN₂(010) on 1 of La₂Zr₂O₇(110), with [001] along [1-10], in 82.2 Å² and 238 atoms; the film is strained by +0.7% and −3.7% in the plane and +1.4% along its normal", "values": {"valence_offset_eV": 3.11, "conduction_offset_eV": 1.7, "work_of_separation_J_per_m2": 0.74, "shortest_distance_across_A": 2.51, "interface_dipole_eV": -1.62, "alignment": "staggered (type II), with the lower conduction edge in La₂Zr₂O₇ and the higher valence edge in BaSiN₂"}, "standard_errors": {}, "definitions": {"valence_offset_eV": "The film's valence edge less the substrate's.", "conduction_offset_eV": "The film's conduction edge less the substrate's.", "work_of_separation_J_per_m2": "The energy to part the interface into two relaxed slabs, with the film still strained.", "shortest_distance_across_A": "The shortest distance between an atom of the substrate and one of the film.", "interface_dipole_eV": "How far joining raises the film's levels against the substrate's, from where a common vacuum level puts them."}, "search": ["the learned potential PET-MAD, with D3's dispersion, relaxed 32 placings, and has a work of separation of 0.74 J/m² for this one", "La₂Zr₂O₇ ends, before relaxing and in one cell of its face, in O₂, LaZr at 0.3 Å, O₂ at 0.7 Å, La₂Zr₂O₆ at 2.2 Å (the cut goes through a plane of O₄, and leaves it partly filled, with O₂)", "BaSiN₂ ends, before relaxing and in one cell of its face, in Ba₂, N₄ at 0.7 Å, Si₂ at 1.3 Å, Si₂ at 2.4 Å"], "other_endings": [], "bonding": "shortest distance across 2.51 Å (N–La, the film's atom first); contacts within 1.17 times their covalent radii and 0.7 Å of both atoms' shortest: N–La 1.2 per nm² at 2.51 Å, N–Zr 1.2 per nm² at 2.57 Å, Ba–O 6.1 per nm² at 2.68–3.23 Å, Ba–La 1.2 per nm² at 3.20 Å", "structure": {"cell_A": [[7.625, 0.0, 0.0], [0.0, 10.784, 0.0], [0.0, 0.0, 56.0]], "symbols": "O O La Zr O O La La Zr Zr O O O O O O O O O O La La Zr Zr O O O O La La Zr Zr O O O O O O O O O O La La Zr Zr O O O O La La Zr Zr O O O O O O O O O O La La Zr Zr O O O O La La Zr Zr O O O O O O O O O O La La Zr Zr O O O O La La Zr Zr O O O O O O O O La Zr O O Ba Ba N N N N Si Si Si Si N N N N Ba Ba Ba Ba N N N N Si Si Si Si N N N N Ba Ba Ba Ba N N N N Si Si Si Si N N N N Ba Ba Ba Ba N N N N Si Si Si Si N N N N Ba Ba Ba Ba N N N N Si Si Si Si N N N N Ba Ba Ba Ba N N N N Si Si Si Si N N N N Ba Ba Ba Ba N N N N Si Si Si Si N N N N Ba Ba Ba Ba N N N N Si Si Si Si N N N N Ba Ba", "substrate_atoms": 110, "positions_from_the_learned_potential_A": [[5.93, 8.13, 6.81], [1.7, 8.14, 6.8], [3.81, 9.62, 7.03], [7.62, 9.26, 7.13], [1.49, 0.01, 7.36], [6.13, 0.01, 7.36], [1.93, 6.74, 8.81], [5.7, 6.74, 8.8], [1.81, 1.2, 8.97], [5.82, 1.2, 8.97], [3.81, 8.34, 8.84], [0.0, 5.55, 8.96], [0.0, 2.13, 8.9], [3.81, 0.68, 8.68], [0.0, 8.57, 8.96], [3.81, 5.23, 8.89], [1.6, 10.75, 10.49], [2.25, 2.71, 10.35], [5.37, 2.71, 10.34], [6.03, 10.75, 10.5], [7.62, 4.05, 10.65], [3.81, 9.31, 10.88], [7.62, 9.36, 10.88], [3.81, 4.12, 10.66], [6.03, 8.11, 11.13], [5.38, 5.39, 11.16], [2.24, 5.39, 11.16], [1.6, 8.11, 11.14], [5.72, 1.35, 12.69], [1.91, 1.35, 12.69], [5.72, 6.74, 12.69], [1.91, 6.74, 12.69], [0.0, 2.7, 12.69], [3.81, 0.0, 12.69], [3.81, 7.63, 12.69], [0.0, 5.85, 12.69], [3.81, 3.16, 12.69], [0.0, 10.32, 12.69], [5.39, 5.39, 14.27], [6.05, 8.09, 14.27], [1.58, 8.09, 14.27], [2.23, 5.39, 14.27], [3.81, 9.44, 14.6], [0.0, 4.04, 14.6], [3.81, 4.04, 14.6], [0.0, 9.44, 14.6], [2.23, 2.7, 14.93], [1.58, 0.0, 14.93], [6.05, 0.0, 14.93], [5.39, 2.7, 14.93], [1.91, 6.74, 16.51], [5.72, 6.74, 16.51], [1.91, 1.35, 16.51], [5.72, 1.35, 16.51], [3.81, 8.09, 16.51], [0.0, 5.39, 16.51], [0.0, 2.23, 16.51], [3.81, 0.46, 16.51], [0.0, 8.55, 16.51], [3.81, 4.93, 16.51], [1.58, 0.0, 18.09], [2.23, 2.7, 18.09], [5.39, 2.7, 18.09], [6.05, 0.0, 18.09], [0.0, 4.04, 18.41], [3.81, 9.44, 18.41], [0.0, 9.44, 18.41], [3.81, 4.04, 18.41], [6.05, 8.09, 18.74], [5.39, 5.39, 18.74], [2.23, 5.39, 18.74], [1.58, 8.09, 18.74], [5.72, 1.35, 20.32], [1.91, 1.35, 20.32], [5.72, 6.74, 20.32], [1.91, 6.74, 20.32], [0.0, 2.7, 20.32], [3.81, 0.0, 20.32], [3.81, 7.63, 20.32], [0.0, 5.85, 20.32], [3.81, 3.16, 20.32], [0.0, 10.32, 20.32], [5.39, 5.38, 21.87], [6.04, 8.11, 21.87], [1.59, 8.12, 21.87], [2.27, 5.41, 21.87], [3.84, 9.29, 22.11], [7.58, 4.08, 22.35], [3.84, 4.11, 22.36], [7.62, 9.38, 22.17], [2.18, 2.76, 22.66], [1.62, 10.77, 22.55], [5.99, 10.75, 22.56], [5.38, 2.7, 22.73], [1.98, 6.77, 24.03], [5.71, 6.78, 24.21], [1.79, 1.28, 24.01], [5.79, 1.16, 24.12], [3.87, 8.34, 24.16], [0.03, 5.51, 24.12], [7.58, 2.13, 24.31], [3.77, 0.95, 24.53], [7.59, 8.61, 24.05], [3.84, 5.18, 24.15], [1.42, 0.05, 25.64], [6.12, 10.68, 25.71], [3.45, 9.76, 26.09], [0.02, 9.19, 25.99], [6.23, 7.81, 26.28], [1.72, 8.06, 26.03], [1.3, 9.21, 49.19], [4.46, 6.51, 49.2], [4.11, 9.21, 48.37], [1.64, 6.51, 48.37], [6.69, 7.86, 48.36], [6.69, 10.56, 48.36], [5.81, 9.21, 47.83], [7.57, 6.51, 47.83], [3.7, 9.21, 46.65], [2.05, 1.12, 46.65], [2.87, 10.55, 46.02], [2.88, 7.86, 46.03], [5.39, 9.21, 46.11], [0.36, 6.51, 46.11], [0.44, 9.21, 45.32], [5.31, 1.12, 45.32], [1.48, 6.5, 43.4], [4.26, 9.22, 43.4], [4.15, 6.51, 42.62], [1.59, 9.21, 42.61], [6.68, 10.55, 42.65], [6.68, 7.86, 42.65], [5.84, 6.51, 42.06], [7.53, 9.21, 42.06], [3.71, 1.12, 40.9], [2.03, 9.21, 40.9], [2.87, 7.86, 40.3], [2.87, 10.56, 40.31], [5.4, 6.51, 40.34], [0.34, 9.2, 40.34], [0.45, 1.12, 39.56], [5.29, 9.2, 39.56], [1.48, 9.2, 37.63], [4.26, 6.52, 37.63], [4.15, 9.21, 36.85], [1.59, 6.51, 36.85], [6.68, 7.86, 36.88], [6.68, 10.55, 36.89], [5.84, 9.21, 36.29], [7.53, 6.51, 36.29], [3.71, 9.21, 35.13], [2.03, 1.12, 35.13], [2.87, 10.55, 34.54], [2.87, 7.86, 34.54], [5.4, 9.21, 34.58], [0.34, 6.51, 34.57], [0.45, 9.21, 33.79], [5.29, 1.11, 33.79], [1.52, 6.51, 31.81], [4.28, 9.21, 31.88], [4.23, 6.59, 31.16], [1.69, 9.3, 30.88], [6.72, 10.53, 30.92], [6.85, 7.84, 30.88], [5.91, 6.44, 30.58], [0.04, 9.25, 30.37], [3.75, 1.12, 29.25], [2.14, 9.23, 29.16], [3.03, 7.84, 28.8], [3.05, 10.52, 28.47], [5.45, 6.25, 28.91], [0.45, 9.26, 28.57], [0.43, 1.35, 27.87], [5.41, 9.01, 28.53], [1.3, 3.82, 49.19], [4.46, 1.12, 49.2], [4.11, 3.82, 48.37], [1.64, 1.12, 48.37], [6.69, 2.47, 48.36], [6.69, 5.17, 48.36], [5.81, 3.82, 47.83], [7.57, 1.12, 47.83], [3.7, 3.82, 46.65], [2.05, 6.51, 46.65], [2.87, 5.16, 46.02], [2.88, 2.47, 46.03], [5.39, 3.82, 46.11], [0.36, 1.12, 46.11], [0.44, 3.81, 45.32], [5.31, 6.52, 45.32], [1.48, 1.11, 43.4], [4.26, 3.83, 43.4], [4.15, 1.12, 42.62], [1.59, 3.81, 42.61], [6.68, 5.16, 42.65], [6.68, 2.47, 42.65], [5.84, 1.12, 42.06], [7.53, 3.81, 42.06], [3.71, 6.51, 40.9], [2.03, 3.81, 40.9], [2.87, 2.47, 40.3], [2.87, 5.16, 40.31], [5.4, 1.12, 40.34], [0.34, 3.81, 40.34], [0.45, 6.52, 39.56], [5.29, 3.81, 39.56], [1.48, 3.81, 37.63], [4.26, 1.13, 37.63], [4.15, 3.81, 36.85], [1.59, 1.12, 36.85], [6.68, 2.47, 36.88], [6.68, 5.16, 36.89], [5.84, 3.82, 36.29], [7.53, 1.12, 36.29], [3.71, 3.81, 35.13], [2.03, 6.51, 35.13], [2.87, 5.16, 34.54], [2.87, 2.47, 34.54], [5.4, 3.81, 34.58], [0.34, 1.11, 34.57], [0.45, 3.82, 33.79], [5.29, 6.5, 33.79], [1.48, 1.12, 31.83], [4.21, 3.8, 31.83], [4.14, 0.98, 30.99], [1.51, 3.76, 31.21], [6.68, 5.16, 31.39], [6.59, 2.44, 31.28], [5.83, 1.15, 30.48], [7.43, 3.8, 30.66], [3.78, 6.46, 29.43], [1.91, 3.78, 29.48], [2.73, 2.42, 28.89], [2.81, 5.13, 29.04], [5.43, 1.32, 28.78], [0.22, 3.84, 28.96], [0.58, 6.38, 27.97], [4.92, 3.88, 27.84]], "relaxed_positions_A": [[5.93, 8.13, 6.81], [1.7, 8.14, 6.8], [3.81, 9.62, 7.03], [7.62, 9.26, 7.13], [1.49, 0.01, 7.36], [6.13, 0.01, 7.36], [1.93, 6.74, 8.81], [5.7, 6.74, 8.8], [1.81, 1.2, 8.97], [5.82, 1.2, 8.97], [3.81, 8.34, 8.84], [0.0, 5.55, 8.96], [0.0, 2.13, 8.9], [3.81, 0.68, 8.68], [0.0, 8.57, 8.96], [3.81, 5.23, 8.89], [1.6, 10.75, 10.49], [2.25, 2.71, 10.35], [5.37, 2.71, 10.34], [6.03, 10.75, 10.5], [7.62, 4.05, 10.65], [3.81, 9.31, 10.88], [7.62, 9.36, 10.88], [3.81, 4.12, 10.66], [6.03, 8.11, 11.13], [5.38, 5.39, 11.16], [2.24, 5.39, 11.16], [1.6, 8.11, 11.14], [5.72, 1.35, 12.69], [1.91, 1.35, 12.69], [5.72, 6.74, 12.69], [1.91, 6.74, 12.69], [0.0, 2.7, 12.69], [3.81, 0.0, 12.69], [3.81, 7.63, 12.69], [0.0, 5.85, 12.69], [3.81, 3.16, 12.69], [0.0, 10.32, 12.69], [5.39, 5.39, 14.27], [6.05, 8.09, 14.27], [1.58, 8.09, 14.27], [2.23, 5.39, 14.27], [3.81, 9.44, 14.6], [0.0, 4.04, 14.6], [3.81, 4.04, 14.6], [0.0, 9.44, 14.6], [2.23, 2.7, 14.93], [1.58, 0.0, 14.93], [6.05, 0.0, 14.93], [5.39, 2.7, 14.93], [1.91, 6.74, 16.51], [5.72, 6.74, 16.51], [1.91, 1.35, 16.51], [5.72, 1.35, 16.51], [3.81, 8.09, 16.51], [0.0, 5.39, 16.51], [0.0, 2.23, 16.51], [3.81, 0.46, 16.51], [0.0, 8.55, 16.51], [3.81, 4.93, 16.51], [1.58, 0.0, 18.09], [2.23, 2.7, 18.09], [5.39, 2.7, 18.09], [6.05, 0.0, 18.09], [0.0, 4.04, 18.41], [3.81, 9.44, 18.41], [0.0, 9.44, 18.41], [3.81, 4.04, 18.41], [6.05, 8.09, 18.74], [5.39, 5.39, 18.74], [2.23, 5.39, 18.74], [1.58, 8.09, 18.74], [5.72, 1.35, 20.32], [1.91, 1.35, 20.32], [5.72, 6.74, 20.32], [1.91, 6.74, 20.32], [0.0, 2.7, 20.32], [3.81, 0.0, 20.32], [3.81, 7.63, 20.32], [0.0, 5.85, 20.32], [3.81, 3.16, 20.32], [0.0, 10.32, 20.32], [5.39, 5.38, 21.87], [6.05, 8.11, 21.86], [1.59, 8.11, 21.87], [2.28, 5.41, 21.87], [3.83, 9.29, 22.13], [7.58, 4.07, 22.37], [3.84, 4.1, 22.38], [7.62, 9.38, 22.19], [2.17, 2.75, 22.62], [1.63, 10.77, 22.55], [5.98, 10.74, 22.57], [5.4, 2.69, 22.67], [1.97, 6.75, 24.07], [5.73, 6.79, 24.2], [1.8, 1.3, 24.02], [5.79, 1.18, 24.12], [3.85, 8.32, 24.15], [0.02, 5.5, 24.14], [7.59, 2.16, 24.3], [3.77, 1.01, 24.55], [7.59, 8.59, 24.04], [3.84, 5.13, 24.17], [1.42, 0.03, 25.62], [6.12, 10.69, 25.69], [3.46, 9.76, 26.1], [0.02, 9.19, 26.0], [6.21, 7.83, 26.27], [1.72, 8.05, 26.03], [1.29, 9.19, 49.17], [4.44, 6.5, 49.18], [4.1, 9.2, 48.35], [1.63, 6.5, 48.35], [6.67, 7.85, 48.34], [6.67, 10.54, 48.34], [5.79, 9.2, 47.81], [7.56, 6.5, 47.81], [3.69, 9.2, 46.63], [2.04, 1.11, 46.63], [2.86, 10.54, 46.0], [2.87, 7.84, 46.01], [5.38, 9.2, 46.09], [0.35, 6.5, 46.09], [0.43, 9.19, 45.3], [5.29, 1.11, 45.3], [1.46, 6.49, 43.37], [4.25, 9.2, 43.37], [4.14, 6.5, 42.6], [1.58, 9.19, 42.59], [6.67, 10.54, 42.63], [6.67, 7.84, 42.63], [5.83, 6.5, 42.04], [7.51, 9.19, 42.04], [3.7, 1.1, 40.88], [2.01, 9.19, 40.88], [2.86, 7.84, 40.28], [2.86, 10.54, 40.29], [5.39, 6.5, 40.32], [0.32, 9.19, 40.32], [0.44, 1.11, 39.54], [5.28, 9.18, 39.54], [1.46, 9.18, 37.61], [4.25, 6.51, 37.61], [4.14, 9.19, 36.83], [1.58, 6.5, 36.83], [6.67, 7.84, 36.86], [6.67, 10.54, 36.87], [5.83, 9.19, 36.27], [7.51, 6.5, 36.27], [3.7, 9.19, 35.11], [2.01, 1.1, 35.11], [2.86, 10.54, 34.52], [2.86, 7.84, 34.52], [5.39, 9.19, 34.55], [0.32, 6.49, 34.55], [0.44, 9.2, 33.77], [5.28, 1.1, 33.77], [1.5, 6.49, 31.81], [4.27, 9.19, 31.87], [4.21, 6.57, 31.14], [1.68, 9.29, 30.85], [6.71, 10.53, 30.87], [6.83, 7.83, 30.83], [5.89, 6.42, 30.56], [0.03, 9.23, 30.34], [3.73, 1.11, 29.23], [2.13, 9.21, 29.14], [3.01, 7.82, 28.77], [3.04, 10.5, 28.46], [5.43, 6.22, 28.89], [0.44, 9.24, 28.53], [0.42, 1.32, 27.87], [5.4, 9.0, 28.53], [1.29, 3.8, 49.17], [4.44, 1.11, 49.18], [4.1, 3.8, 48.35], [1.63, 1.1, 48.35], [6.67, 2.45, 48.34], [6.67, 5.15, 48.34], [5.79, 3.8, 47.81], [7.56, 1.11, 47.81], [3.69, 3.8, 46.63], [2.04, 6.5, 46.63], [2.86, 5.15, 46.0], [2.87, 2.45, 46.01], [5.38, 3.81, 46.09], [0.35, 1.11, 46.09], [0.43, 3.8, 45.3], [5.29, 6.5, 45.3], [1.46, 1.1, 43.37], [4.25, 3.81, 43.37], [4.14, 1.1, 42.6], [1.58, 3.8, 42.59], [6.67, 5.15, 42.63], [6.67, 2.45, 42.63], [5.83, 1.1, 42.04], [7.51, 3.8, 42.04], [3.7, 6.5, 40.88], [2.01, 3.8, 40.88], [2.86, 2.45, 40.28], [2.86, 5.15, 40.29], [5.39, 1.1, 40.32], [0.32, 3.8, 40.32], [0.44, 6.5, 39.54], [5.28, 3.79, 39.54], [1.46, 3.79, 37.61], [4.25, 1.12, 37.61], [4.14, 3.8, 36.83], [1.58, 1.1, 36.83], [6.67, 2.45, 36.86], [6.67, 5.15, 36.87], [5.83, 3.8, 36.27], [7.51, 1.1, 36.27], [3.7, 3.8, 35.11], [2.01, 6.5, 35.11], [2.86, 5.15, 34.52], [2.86, 2.45, 34.52], [5.39, 3.8, 34.55], [0.32, 1.1, 34.55], [0.44, 3.81, 33.77], [5.28, 6.49, 33.77], [1.46, 1.11, 31.81], [4.2, 3.79, 31.83], [4.12, 0.97, 30.97], [1.49, 3.75, 31.18], [6.67, 5.15, 31.37], [6.57, 2.44, 31.25], [5.81, 1.14, 30.46], [7.41, 3.79, 30.64], [3.76, 6.44, 29.41], [1.89, 3.76, 29.46], [2.7, 2.4, 28.88], [2.8, 5.11, 29.01], [5.41, 1.31, 28.75], [0.19, 3.82, 28.93], [0.57, 6.38, 27.98], [4.9, 3.84, 27.81]], "largest_force_eV_per_A": 0.022}, "notes_on_the_results": {"warnings": ["La₂Zr₂O₇'s bare levels, and so the dipole, are those of its partly filled plane, and may be far from a real surface's. So may the line-up, where the crystals hardly bond.", "Alone, the slab of BaSiN₂ has states deep in its gap, as a face that isn't fully reconstructed does. Its bare levels, the dipole and the work may therefore be far from a real surface's, and so may the line-up where the crystals hardly bond."]}, "run_times": ["structure search with the learned potential PET-MAD and D3 (238 atoms): 728 s on 16 vCPUs (AMD EPYC).", "r²SCAN+rVV10 potentials and edges of a bulk crystal in our DFT code, 2 runs (16 to 22 atoms): 5 to 9 s each on 16 vCPUs (AMD EPYC).", "HSE06 band edges of a bulk crystal in our DFT code (22 atoms): 13 s on 60 vCPUs (AMD EPYC).", "HSE06 band edges of a bulk crystal in our DFT code (16 atoms): 11 s on 16 vCPUs (Intel Xeon).", "r²SCAN+rVV10 relaxation of a slab in our DFT code, 3 runs (110 to 238 atoms): 64 to 790 s each on 16 vCPUs (AMD EPYC, Intel Xeon).", "r²SCAN+rVV10 single point of a slab in our DFT code, 3 runs (110 to 238 atoms): 89 to 270 s each on 16 vCPUs (AMD EPYC, Intel Xeon)."]}